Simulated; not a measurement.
{"formula": "LaIr2SnSb", "space_group": "P4/nmm", "property": "plasma frequency and Fermi velocity", "method": {"name": "r²SCAN", "program": "The DFT code and BoltzTraP2 26.3.1", "known_error": "In our tests on 28 metals, its plasma frequencies missed the measured ones by 13% in the median and were mostly too high, most of all in the magnets Fe and FeSn, at 1.7 and 2.6 times the measured."}, "notes": ["BoltzTraP2 interpolated the bands from 594 irreducible k-points. The sums over the Fermi surface are at 300 K, without spin–orbit coupling. The plasma frequency is Drude's, unscreened. All electrons are taken to have one mean free path λ, which isn't calculated. Correlations that make electrons heavier are left out."], "structure": {"origin_choice": 2, "cell": {"a": 4.434, "c": 11.035}, "sites": [["La", "2c", 0.25, 0.25, 0.2518], ["Ir", "2a", 0.75, 0.25, 0], ["Ir", "2c", 0.25, 0.25, 0.6351], ["Sn", "2b", 0.75, 0.25, 0.5], ["Sb", "2c", 0.25, 0.25, 0.8668]], "relaxed_in": "r²SCAN", "starting_structure": "a guess, made by putting other elements into another crystal's structure, and relaxing or resizing it with learned potentials"}, "values": {"plasma_frequency_eV": 3.59, "rms_fermi_velocity_1e5_m_per_s": 4.68, "resistivity_times_mean_free_path_1e-16_ohm_m2": 19.0, "lowest_plasma_frequency_eV": 2.52, "highest_plasma_frequency_eV": 4.01, "resistivity_times_mean_free_path_along_best_axis_1e-16_ohm_m2": 15.3, "resistivity_times_mean_free_path_along_worst_axis_1e-16_ohm_m2": 36.9}, "ground_state": {"method": "r²SCAN", "program": "dft", "energy_above_hull_meV_per_atom": 0, "magnetic_order": "none"}, "notes_on_the_results": {"notes": ["The plasma frequency is 4.01 eV in the ab plane and 2.52 along c, with a root mean square of 3.59. On their own k-mesh, these sums have 0.49 states per eV and atom at the Fermi level.", "The resistivity times λ is 15.3 × 10⁻¹⁶ Ω m² in the ab plane and 36.9 along c, with a harmonic mean of 19.0."]}, "run_times": {"this_property": ["r²SCAN single point with band energies (10 atoms, 196 k-points, bands at 50 k-points): 18 s on 4 vCPUs (AMD EPYC).", "r²SCAN single point with band energies, 6 runs (10 atoms, 196 k-points): from 8 s (bands at 105 k-points) to 31 s (bands at 320 k-points) on 16 vCPUs (AMD EPYC), summing to 1.9 min.", "BoltzTraP2, band interpolation and Boltzmann transport, 4 runs (10 atoms, 8 bands): from 3 s (50 irreducible k-points) to 6 s (594 irreducible k-points) on 4 vCPUs (AMD EPYC), summing to 16 s.", "Together these used 33 vCPU-minutes."]}}